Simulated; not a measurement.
{"formula": "CuTcF7", "space_group": "C2/c", "property": "magnetic ground state among collinear orders", "method": {"name": "r²SCAN", "program": "dft", "known_error": "On insulators without a U in our tests, it told rightly whether a magnet has a net moment or is an antiferromagnet in 124 of 135, missed measured ordered moments by 0.4 μB on average, and gave an order to 9 of 22 that really have none. Its competing phases and elements may have used any of our builds. Put on one zero, their energies agreed within 0.13 meV per atom in nine of ten, but about one magnetic run in fifty ended in another state."}, "notes": ["The moments are spins alone, and a site's is that within a sphere whose radius is about 0.4 of its atom's shortest bond. That holds only a third to three quarters of a 4d or 5d ion's spin.", "A label such as F4 counts that element's sites, in the structure's order."], "caution": "Some of these results are doubtful; see the notes after them.", "structure": {"cell": {"a": 12.87, "b": 6.891, "c": 7.098, "beta": 119.78}, "sites": [["Cu", "4a", 0, 0, 0], ["Tc", "4c", 0.25, 0.25, 0], ["F", "4e", 0, 0.0773, 0.25], ["F", "8f", 0.1198, 0.2043, 0.0586], ["F", "8f", 0.1429, 0.2193, 0.704], ["F", "8f", 0.2188, 0.4888, 0.4763]], "relaxed_in": "r²SCAN", "starting_structure": "a guess, made by putting other elements into another crystal's structure, and relaxing or resizing it with learned potentials"}, "values": {"magnetic_order": "antiferromagnetic", "kind_of_order_is_decided_in_this_method": true, "net_moment_μB_per_formula_unit": 0.0, "site_moments_μB": {"Cu": [0.73, -0.73], "Tc": [1.03, -1.03], "F4": [0.05, -0.05], "F3": [0.05, -0.05]}, "list_of_orders_from_another_structure_or_filling": [{"order": "the ground state's order (spins opposed in all of the Cu–Cu pairs at 3.52 Å, half of the Cu–Tc pairs at 3.73 Å, all of the Tc–Tc pairs at 4.95 Å and all at 5.57 Å)", "energy_meV_per_magnetic_atom": -23}, {"order": "spins opposed in half of the Cu–Cu pairs at 3.52 Å, 3/4 of the Cu–Tc pairs at 3.73 Å, half of the Tc–Tc pairs at 4.95 Å and half at 5.57 Å", "energy_meV_per_magnetic_atom": -22}, {"order": "spins opposed in all of the Cu–Cu pairs at 3.52 Å, half of the Cu–Tc pairs at 3.73 Å, none of the Tc–Tc pairs at 4.95 Å and all at 5.57 Å", "energy_meV_per_magnetic_atom": -21}, {"order": "Cu opposed to Tc (spins opposed in none of the Cu–Cu pairs at 3.52 Å, all of the Cu–Tc pairs at 3.73 Å, none of the Tc–Tc pairs at 4.95 Å and none at 5.57 Å)", "energy_meV_per_magnetic_atom": -14.9}, {"order": "parallel spins", "energy_meV_per_magnetic_atom": 0}]}, "ground_state": {"method": "r²SCAN", "program": "dft", "energy_above_hull_meV_per_atom": 0}, "notes_on_the_results": {"notes": ["By their coarse meshes of k-points, the list's energies can be several meV off.", "The runs in the list of orders had another structure, spin state or filling of the orbitals than the ground state, so their energies don't measure the coupling of its spins.", "The crystal's relaxation began in space group Imma with 18 atoms in the primitive cell, and didn't keep that symmetry.", "Spins are opposed in all of the Cu–Cu pairs at 3.55 Å and in all of the Cu–Tc pairs at 3.65 Å. The pairs that F bridges at over 140° are Cu–F–Cu at 3.55 Å (147°), all opposed.", "This is the lowest state found from 12 collinear starts. The list's distances and energies, per Cu or Tc atom, are from rougher runs with fewer k-points, on the structure to which parallel spins first relaxed. With the two compared states relaxed and with the full k-points, this state lies 30 meV per Cu or Tc atom below parallel spins. The list leaves out further states, from −21 up. In the list, the state at −14.9 is a metal.", "Parallel spins gain 38 meV per Cu or Tc atom by a distortion that changes the crystal's symmetry, to which an opposed order led, and the comparison allows for that.", "Without a U, the gap in r²SCAN of a compound with moments on an open d shell can be several times too narrow."]}}